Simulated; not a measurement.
{"series": "Paramagnetic pairs with Mg on a site of Al in α-Al₂O₃, at the charge +2", "what_changes": "its partner (a small v is a vacancy)", "about": "These values are gathered from the members' own records, and the series may have further members that aren't given here. A pair of members is compared in the methods that have both. The methods disagree on it if two put it in opposite orders, each by more than any stated margin, and it's otherwise too close to tell if one is within that margin. Signs are counted likewise. A percentage is null where the mean size is within the margin. Agreement between methods doesn't show that they're right.", "quantities": [{"quantity": "the principal hyperfine coupling of ²⁷Al, for the shell and along the axis where it's largest in HSE06, in MHz", "methods_and_checks": ["These are calculated by DFT in VASP, in HSE06, a dielectric-dependent PBE0, r²SCAN and PBEsol, all at HSE06's static structure, with no spin–orbit coupling. Even in the hybrids, a small isotropic part can be off by tens of per cent or more for that reason, as each record's tests on radicals show. Each cell has one k-point. For the same spin density a coupling goes as 1/S. Against measured couplings, HSE06's median error in size was 7% for nuclei other than transition-metal guests' own, which passed our check, and 39% for those, which missed it: d³ and d⁵ ions were too small, and the d⁷ and d⁸ ions of Co, Ni and Cu too large."], "members": [{"member": "C_Al, S = 1", "HSE06": -14.8, "DD-PBE0": -15.2, "r²SCAN": -13.1, "PBEsol": -10.9}, {"member": "Ga_Al, S = 3/2", "note": "another state is close", "HSE06": -13.3, "DD-PBE0": -13.8, "r²SCAN": -12.6, "PBEsol": -11.4}, {"member": "H_i, S = 1", "HSE06": -13.8, "DD-PBE0": -14.2, "r²SCAN": -12.2, "PBEsol": -10.0}, {"member": "Y_Al, S = 3/2", "HSE06": -9.21, "DD-PBE0": -9.61, "r²SCAN": -7.82, "PBEsol": -6.01}], "agreement": {"margin": 1.0, "all methods": {"on_each_member's_sign": {"agree": 4, "disagree": 0}, "on_each_pair's_order": {"agree": 3, "disagree": 0, "too_close_to_tell": 3}}, "DD-PBE0 against HSE06": {"on_each_member's_sign": {"agree": 4, "disagree": 0}, "on_each_pair's_order": {"agree": 4, "disagree": 0, "too_close_to_tell": 2}, "mean_difference": -0.425, "mean_absolute_difference_as_percent_of_the_mean_size": 3.3, "mean_absolute_difference_in_changes_between_members_as_percent_of_their_mean_size": 1.7}, "r²SCAN against HSE06": {"on_each_member's_sign": {"agree": 4, "disagree": 0}, "on_each_pair's_order": {"agree": 3, "disagree": 0, "too_close_to_tell": 3}, "mean_difference": 1.35, "mean_absolute_difference_as_percent_of_the_mean_size": 10.5, "mean_absolute_difference_in_changes_between_members_as_percent_of_their_mean_size": 18.6}, "PBEsol against HSE06": {"on_each_member's_sign": {"agree": 4, "disagree": 0}, "on_each_pair's_order": {"agree": 3, "disagree": 0, "too_close_to_tell": 3}, "mean_difference": 3.2, "mean_absolute_difference_as_percent_of_the_mean_size": 25.0, "mean_absolute_difference_in_changes_between_members_as_percent_of_their_mean_size": 38.2}}}, {"quantity": "the principal hyperfine coupling of ¹⁷O, for the shell and along the axis where it's largest in HSE06, in MHz", "methods_and_checks": ["These are calculated by DFT in VASP, in HSE06, a dielectric-dependent PBE0, r²SCAN and PBEsol, all at HSE06's static structure, with no spin–orbit coupling. Even in the hybrids, a small isotropic part can be off by tens of per cent or more for that reason, as each record's tests on radicals show. Each cell has one k-point. For the same spin density a coupling goes as 1/S. Against measured couplings, HSE06's median error in size was 7% for nuclei other than transition-metal guests' own, which passed our check, and 39% for those, which missed it: d³ and d⁵ ions were too small, and the d⁷ and d⁸ ions of Co, Ni and Cu too large."], "members": [{"member": "C_Al, S = 1", "HSE06": -149.0, "DD-PBE0": -157.0, "r²SCAN": -160.0, "PBEsol": -106.0}, {"member": "Ga_Al, S = 3/2", "note": "another state is close", "HSE06": -99.5, "DD-PBE0": -106.0, "r²SCAN": -104.0, "PBEsol": -67.6}, {"member": "H_i, S = 1", "HSE06": -149.0, "DD-PBE0": -158.0, "r²SCAN": -156.0, "PBEsol": -101.0}, {"member": "Y_Al, S = 3/2", "HSE06": -92.5, "DD-PBE0": -99.1, "r²SCAN": -94.5, "PBEsol": -62.2}], "agreement": {"margin": 1.0, "all methods": {"on_each_member's_sign": {"agree": 4, "disagree": 0}, "on_each_pair's_order": {"agree": 5, "disagree": 0, "too_close_to_tell": 1}}, "DD-PBE0 against HSE06": {"on_each_member's_sign": {"agree": 4, "disagree": 0}, "on_each_pair's_order": {"agree": 5, "disagree": 0, "too_close_to_tell": 1}, "mean_difference": -7.52, "mean_absolute_difference_as_percent_of_the_mean_size": 6.1, "mean_absolute_difference_in_changes_between_members_as_percent_of_their_mean_size": 4.1}, "r²SCAN against HSE06": {"on_each_member's_sign": {"agree": 4, "disagree": 0}, "on_each_pair's_order": {"agree": 5, "disagree": 0, "too_close_to_tell": 1}, "mean_difference": -6.12, "mean_absolute_difference_as_percent_of_the_mean_size": 5.0, "mean_absolute_difference_in_changes_between_members_as_percent_of_their_mean_size": 13.5}, "PBEsol against HSE06": {"on_each_member's_sign": {"agree": 4, "disagree": 0}, "on_each_pair's_order": {"agree": 5, "disagree": 0, "too_close_to_tell": 1}, "mean_difference": 38.3, "mean_absolute_difference_as_percent_of_the_mean_size": 31.3, "mean_absolute_difference_in_changes_between_members_as_percent_of_their_mean_size": 29.3}}}]}